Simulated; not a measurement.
{"series": "Clusters of 3 atoms on Rh(111)", "what_changes": "the metal", "about": "These values are gathered from the members' own records, and the series may have further members that aren't given here. A pair of members is compared in the methods that have both. The methods disagree on it if two put it in opposite orders, each by more than any stated margin, and it's otherwise too close to tell if one is within that margin. Signs are counted likewise. A percentage is null where the mean size is within the margin. Agreement between methods doesn't show that they're right.", "quantities": [{"quantity": "heaped less flat, for the whole cluster (positive if flat is lower), in eV", "methods_and_checks": ["Slab DFT in our DFT code, on the lowest flat and heaped clusters that a search with learned potentials and DFT found. Each semilocal method relaxed those, and any hybrid's or VASP's values are single points. A positive binding is a gain. One that breaks or much stretches a bond of the slab counts as reacted, and is used only where no other was found, or where most clusters react. A cluster is heaped if an atom sits on top of others, or stands over 1.2 Å above one and clearly further from the slab, so an upright one counts. Any other is called flat, and can be tilted, puckered or even three-dimensional. Either may be a saddle. This method missed our own marks against measurements. In r²SCAN+rVV10, dimers' binding on metals had a median error of 47% (0.09 eV; always guessing the measured median gives 34%), too strong in 6 of 14, with the right sign in 10 of 11 changes over 0.1 eV. Lone atoms' binding, nearly all on metals, had a median error of 26% (0.53 eV; always guessing the measured median gives 15%), too strong in 21 of 26, with the right sign in 48 of 62 changes over 0.1 eV. Whether the flat cluster of six is the lower gave the observed wetting in 50 of 59 pairs, and wrongly said 'wets' in 9 and 'does not wet' in 0, while guessing that metals alone are wetted gets 50. No nitride, silica or passivated face was among these. The search can miss a form's lowest cluster, and the slab, its mesh or a sheet's cell can be too small. A search of twice the effort from another seed, on 25 random pairs whose surface mostly stays intact, ended over 0.1 eV lower for 8 of 129 structures and as much higher for 1 (by at most 1.2 eV, or 11% of that one's binding against free atoms). It found 6 forms that the first hadn't, and missed 3. With a denser mesh (and a metal one layer thicker) or a wider sheet, the binding per atom of 12 clusters of four against free atoms moved by at most 0.09 eV (2%). Heaped less flat moved by at most 0.11 eV (10% of its mean size), but for one case whose new search missed the lowest heap, by 2.0 eV."], "members": [{"member": "Ag", "note": "Its own record lists doubts.", "PBEsol": 1.26, "r²SCAN+rVV10": 1.35, "RPBE": 0.81}, {"member": "Au", "note": "Its own record lists doubts.", "PBEsol": 0.93, "r²SCAN+rVV10": 1.04, "RPBE": 0.59}, {"member": "Cu", "note": "Its own record lists doubts.", "PBEsol": 1.5, "RPBE": 1.08}, {"member": "Ir", "note": "Its own record lists doubts.", "PBEsol": 1.3, "r²SCAN+rVV10": 1.2, "RPBE": 0.94}, {"member": "Pt", "note": "Its own record lists doubts.", "PBEsol": 1.64, "r²SCAN+rVV10": 1.72, "RPBE": 1.28}, {"member": "Re", "note": "Its own record lists doubts.", "PBEsol": 2.2, "r²SCAN+rVV10": 2.04, "RPBE": 1.63}, {"member": "Ru", "note": "Its own record lists doubts.", "PBEsol": 1.83, "r²SCAN+rVV10": 1.77, "RPBE": 1.4}, {"member": "Sb", "note": "Its own record lists doubts.", "PBEsol": 3.15, "r²SCAN+rVV10": 3.22, "RPBE": 2.76}, {"member": "Sn", "note": "Its own record lists doubts.", "PBEsol": 2.39, "r²SCAN+rVV10": 2.44, "RPBE": 2.07}, {"member": "Zn", "note": "Its own record lists doubts.", "PBEsol": 1.41, "r²SCAN+rVV10": 1.49, "RPBE": 1.0}], "agreement": {"margin": 0.05, "all methods": {"on_each_member's_sign": {"agree": 10, "disagree": 0}, "on_each_pair's_order": {"agree": 43, "disagree": 1, "too_close_to_tell": 1}}, "RPBE against PBEsol": {"on_each_member's_sign": {"agree": 10, "disagree": 0}, "on_each_pair's_order": {"agree": 44, "disagree": 0, "too_close_to_tell": 1}, "mean_difference": -0.405, "mean_absolute_difference_as_percent_of_the_mean_size": 23.0, "mean_absolute_difference_in_changes_between_members_as_percent_of_their_mean_size": 10.6}, "r²SCAN+rVV10 against PBEsol": {"on_each_member's_sign": {"agree": 9, "disagree": 0}, "on_each_pair's_order": {"agree": 34, "disagree": 0, "too_close_to_tell": 2}, "mean_difference": 0.0178, "mean_absolute_difference_as_percent_of_the_mean_size": 5.0, "mean_absolute_difference_in_changes_between_members_as_percent_of_their_mean_size": 13.5}}}, {"quantity": "binding per atom, against lone adatoms, in eV", "methods_and_checks": ["Slab DFT in our DFT code, on the lowest flat and heaped clusters that a search with learned potentials and DFT found. Each semilocal method relaxed those, and any hybrid's or VASP's values are single points. A positive binding is a gain. One that breaks or much stretches a bond of the slab counts as reacted, and is used only where no other was found, or where most clusters react. A cluster is heaped if an atom sits on top of others, or stands over 1.2 Å above one and clearly further from the slab, so an upright one counts. Any other is called flat, and can be tilted, puckered or even three-dimensional. Either may be a saddle. This method missed our own marks against measurements. In r²SCAN+rVV10, dimers' binding on metals had a median error of 47% (0.09 eV; always guessing the measured median gives 34%), too strong in 6 of 14, with the right sign in 10 of 11 changes over 0.1 eV. Lone atoms' binding, nearly all on metals, had a median error of 26% (0.53 eV; always guessing the measured median gives 15%), too strong in 21 of 26, with the right sign in 48 of 62 changes over 0.1 eV. Whether the flat cluster of six is the lower gave the observed wetting in 50 of 59 pairs, and wrongly said 'wets' in 9 and 'does not wet' in 0, while guessing that metals alone are wetted gets 50. No nitride, silica or passivated face was among these. The search can miss a form's lowest cluster, and the slab, its mesh or a sheet's cell can be too small. A search of twice the effort from another seed, on 25 random pairs whose surface mostly stays intact, ended over 0.1 eV lower for 8 of 129 structures and as much higher for 1 (by at most 1.2 eV, or 11% of that one's binding against free atoms). It found 6 forms that the first hadn't, and missed 3. With a denser mesh (and a metal one layer thicker) or a wider sheet, the binding per atom of 12 clusters of four against free atoms moved by at most 0.09 eV (2%). Heaped less flat moved by at most 0.11 eV (10% of its mean size), but for one case whose new search missed the lowest heap, by 2.0 eV."], "members": [{"member": "Ag", "note": "Its own record lists doubts.", "PBEsol": 0.18, "r²SCAN+rVV10": 0.18, "RPBE": 0.09}, {"member": "Al", "note": "Its own record lists doubts.", "PBEsol": 0.16, "r²SCAN+rVV10": 0.15, "RPBE": 0.16}, {"member": "Au", "note": "Its own record lists doubts.", "PBEsol": 0.19, "r²SCAN+rVV10": 0.18, "RPBE": 0.09}, {"member": "Bi", "note": "Its own record lists doubts.", "PBEsol": 0.0}, {"member": "Co", "note": "Its own record lists doubts.", "PBEsol": 0.48, "r²SCAN+rVV10": 0.34, "RPBE": 0.41}, {"member": "Cu", "note": "Its own record lists doubts.", "PBEsol": 0.27, "r²SCAN+rVV10": 0.29, "RPBE": 0.21}, {"member": "Fe", "note": "Its own record lists doubts.", "PBEsol": 0.21, "r²SCAN+rVV10": 0.17, "RPBE": 0.17}, {"member": "In", "note": "Its own record lists doubts.", "PBEsol": 0.07, "r²SCAN+rVV10": 0.06, "RPBE": 0.01}, {"member": "Ir", "note": "Its own record lists doubts.", "PBEsol": 0.86, "r²SCAN+rVV10": 0.73, "RPBE": 0.72}, {"member": "Mg", "note": "Its own record lists doubts.", "PBEsol": -0.05, "r²SCAN+rVV10": -0.02, "RPBE": 0.01}, {"member": "Mn", "note": "Its own record lists doubts.", "PBEsol": 0.17, "r²SCAN+rVV10": 0.1, "RPBE": 0.14}, {"member": "Mo", "note": "Its own record lists doubts.", "PBEsol": 0.36, "r²SCAN+rVV10": 0.34, "RPBE": 0.31}, {"member": "Nb", "note": "Its own record lists doubts.", "PBEsol": -0.23, "r²SCAN+rVV10": -0.25, "RPBE": -0.23}, {"member": "Ni", "note": "Its own record lists doubts.", "PBEsol": 0.37, "r²SCAN+rVV10": 0.35, "RPBE": 0.3}, {"member": "Pd", "note": "Its own record lists doubts.", "PBEsol": 0.28, "r²SCAN+rVV10": 0.27, "RPBE": 0.18}, {"member": "Pt", "note": "Its own record lists doubts.", "PBEsol": 0.46, "r²SCAN+rVV10": 0.45, "RPBE": 0.34}, {"member": "Re", "note": "Its own record lists doubts.", "PBEsol": 0.88, "r²SCAN+rVV10": 0.9, "RPBE": 0.78}, {"member": "Rh", "note": "Its own record lists doubts.", "PBEsol": 0.56, "r²SCAN+rVV10": 0.58, "RPBE": 0.46}, {"member": "Ru", "note": "Its own record lists doubts.", "PBEsol": 0.79, "r²SCAN+rVV10": 0.52, "RPBE": 0.6}, {"member": "Sb", "note": "Its own record lists doubts.", "PBEsol": -0.01, "r²SCAN+rVV10": -0.02, "RPBE": -0.03}, {"member": "Sn", "note": "Its own record lists doubts.", "PBEsol": 0.07, "r²SCAN+rVV10": 0.07, "RPBE": 0.04}, {"member": "Ta", "note": "Its own record lists doubts.", "PBEsol": -0.28, "r²SCAN+rVV10": -0.28, "RPBE": -0.28}, {"member": "Ti", "note": "Its own record lists doubts.", "PBEsol": -0.24, "r²SCAN+rVV10": -0.22, "RPBE": -0.19}, {"member": "W", "note": "Its own record lists doubts.", "PBEsol": 0.28, "r²SCAN+rVV10": 0.28, "RPBE": 0.22}, {"member": "Zn", "note": "Its own record lists doubts.", "PBEsol": 0.1, "r²SCAN+rVV10": 0.11, "RPBE": 0.05}], "agreement": {"margin": 0.04, "r²SCAN+rVV10 against PBEsol": {"on_each_member's_sign": {"agree": 22, "disagree": 0, "too_close_to_tell": 2}, "on_each_pair's_order": {"agree": 246, "disagree": 1, "too_close_to_tell": 29}, "mean_difference": -0.0271, "mean_absolute_difference_as_percent_of_the_mean_size": 11.8, "mean_absolute_difference_in_changes_between_members_as_percent_of_their_mean_size": 16.6}, "RPBE against PBEsol": {"on_each_member's_sign": {"agree": 20, "disagree": 0, "too_close_to_tell": 4}, "on_each_pair's_order": {"agree": 242, "disagree": 0, "too_close_to_tell": 34}, "mean_difference": -0.0571, "mean_absolute_difference_as_percent_of_the_mean_size": 21.1, "mean_absolute_difference_in_changes_between_members_as_percent_of_their_mean_size": 18.0}}}, {"quantity": "energy per atom over the bulk metal, in eV", "methods_and_checks": ["Slab DFT in our DFT code, on the lowest flat and heaped clusters that a search with learned potentials and DFT found. Each semilocal method relaxed those, and any hybrid's or VASP's values are single points. A positive binding is a gain. One that breaks or much stretches a bond of the slab counts as reacted, and is used only where no other was found, or where most clusters react. A cluster is heaped if an atom sits on top of others, or stands over 1.2 Å above one and clearly further from the slab, so an upright one counts. Any other is called flat, and can be tilted, puckered or even three-dimensional. Either may be a saddle. This method missed our own marks against measurements. In r²SCAN+rVV10, dimers' binding on metals had a median error of 47% (0.09 eV; always guessing the measured median gives 34%), too strong in 6 of 14, with the right sign in 10 of 11 changes over 0.1 eV. Lone atoms' binding, nearly all on metals, had a median error of 26% (0.53 eV; always guessing the measured median gives 15%), too strong in 21 of 26, with the right sign in 48 of 62 changes over 0.1 eV. Whether the flat cluster of six is the lower gave the observed wetting in 50 of 59 pairs, and wrongly said 'wets' in 9 and 'does not wet' in 0, while guessing that metals alone are wetted gets 50. No nitride, silica or passivated face was among these. The search can miss a form's lowest cluster, and the slab, its mesh or a sheet's cell can be too small. A search of twice the effort from another seed, on 25 random pairs whose surface mostly stays intact, ended over 0.1 eV lower for 8 of 129 structures and as much higher for 1 (by at most 1.2 eV, or 11% of that one's binding against free atoms). It found 6 forms that the first hadn't, and missed 3. With a denser mesh (and a metal one layer thicker) or a wider sheet, the binding per atom of 12 clusters of four against free atoms moved by at most 0.09 eV (2%). Heaped less flat moved by at most 0.11 eV (10% of its mean size), but for one case whose new search missed the lowest heap, by 2.0 eV."], "members": [{"member": "Ag", "note": "Its own record lists doubts.", "PBEsol": 0.12, "r²SCAN+rVV10": 0.13, "RPBE": -0.04}, {"member": "Al", "note": "Its own record lists doubts.", "PBEsol": -1.1, "r²SCAN+rVV10": -1.16, "RPBE": -0.96}, {"member": "Au", "note": "Its own record lists doubts.", "PBEsol": 0.17, "r²SCAN+rVV10": 0.17, "RPBE": -0.08}, {"member": "Co", "note": "Its own record lists doubts.", "PBEsol": 0.94, "r²SCAN+rVV10": 0.74, "RPBE": 0.75}, {"member": "Cu", "note": "Its own record lists doubts.", "PBEsol": 0.38, "r²SCAN+rVV10": 0.4, "RPBE": 0.25}, {"member": "Fe", "note": "Its own record lists doubts.", "PBEsol": 0.75, "r²SCAN+rVV10": 0.44, "RPBE": 0.53}, {"member": "Ir", "note": "Its own record lists doubts.", "PBEsol": 1.67, "r²SCAN+rVV10": 1.69, "RPBE": 1.37}, {"member": "Mg", "note": "Its own record lists doubts.", "PBEsol": -0.97, "r²SCAN+rVV10": -1.0, "RPBE": -0.76}, {"member": "Mo", "note": "Its own record lists doubts.", "PBEsol": 1.1, "r²SCAN+rVV10": 1.13, "RPBE": 1.01}, {"member": "Nb", "note": "Its own record lists doubts.", "PBEsol": 0.27, "r²SCAN+rVV10": 0.19, "RPBE": 0.24}, {"member": "Ni", "note": "Its own record lists doubts.", "PBEsol": 0.8, "r²SCAN+rVV10": 0.72, "RPBE": 0.64}, {"member": "Pd", "note": "Its own record lists doubts.", "PBEsol": 0.44, "r²SCAN+rVV10": 0.46, "RPBE": 0.22}, {"member": "Pt", "note": "Its own record lists doubts.", "PBEsol": 0.72, "r²SCAN+rVV10": 0.71, "RPBE": 0.43}, {"member": "Re", "note": "Its own record lists doubts.", "PBEsol": 1.81, "r²SCAN+rVV10": 1.87, "RPBE": 1.67}, {"member": "Rh", "note": "Its own record lists doubts.", "PBEsol": 1.16, "r²SCAN+rVV10": 1.04, "RPBE": 0.88}, {"member": "Ru", "note": "Its own record lists doubts.", "PBEsol": 1.62, "r²SCAN+rVV10": 1.56, "RPBE": 1.39}, {"member": "Ta", "note": "Its own record lists doubts.", "PBEsol": 0.51, "r²SCAN+rVV10": 0.5, "RPBE": 0.49}, {"member": "Ti", "note": "Its own record lists doubts.", "PBEsol": -1.03, "r²SCAN+rVV10": -1.1, "RPBE": -0.91}, {"member": "W", "note": "Its own record lists doubts.", "PBEsol": 1.6, "r²SCAN+rVV10": 1.7, "RPBE": 1.53}, {"member": "Zn", "note": "Its own record lists doubts.", "PBEsol": -0.52, "r²SCAN+rVV10": -0.53, "RPBE": -0.55}], "agreement": {"margin": 0.04, "r²SCAN+rVV10 against PBEsol": {"on_each_member's_sign": {"agree": 20, "disagree": 0}, "on_each_pair's_order": {"agree": 177, "disagree": 2, "too_close_to_tell": 11}, "mean_difference": -0.039, "mean_absolute_difference_as_percent_of_the_mean_size": 7.4, "mean_absolute_difference_in_changes_between_members_as_percent_of_their_mean_size": 9.5}, "RPBE against PBEsol": {"on_each_member's_sign": {"agree": 18, "disagree": 1, "too_close_to_tell": 1}, "on_each_pair's_order": {"agree": 179, "disagree": 3, "too_close_to_tell": 8}, "mean_difference": -0.117, "mean_absolute_difference_as_percent_of_the_mean_size": 18.6, "mean_absolute_difference_in_changes_between_members_as_percent_of_their_mean_size": 16.2}}}]}